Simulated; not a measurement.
{"series": "Diffusion of Sn in place of Co, with one Co vacancy, along grain boundaries of CoAl (CsCl type)", "what_changes": "the boundary", "about": "These values are gathered from the members' own records, and the series may have further members that aren't given here. A pair of members is compared in the methods that have both. The methods disagree on it if two put it in opposite orders, each by more than any stated margin, and it's otherwise too close to tell if one is within that margin. Signs are counted likewise. A percentage is null where the mean size is within the margin. Agreement between methods doesn't show that they're right.", "quantities": [{"quantity": "migration barrier in the easiest direction, in eV", "methods_and_checks": ["Each migration barrier counts from the lowest state in its own cell, so a boundary that binds the mover can have a higher one than the crystal and still carry more. A migration barrier leaves out the cost of forming the defect. Antisites weren't sought beside a guest, while one of the host's own defects stands for any small group that was found with that atom less or more. Too few measurements could be compared to pass or fail our migration barriers in conducting compounds. The mean error of r²SCAN was 1.56 eV for 3 loosely measured activation energies of guests in films of TiN (205% of their size, with all of ours too high). Such measurements disagree widely, and a film may have open gaps between its grains."]}, {"quantity": "segregation energy of the lowest state, in eV (negative where it's bound)"}, {"quantity": "migration barrier in the easiest direction less the perfect crystal's, in eV", "methods_and_checks": ["Each migration barrier counts from the lowest state in its own cell, so a boundary that binds the mover can have a higher one than the crystal and still carry more. A migration barrier leaves out the cost of forming the defect. Antisites weren't sought beside a guest, while one of the host's own defects stands for any small group that was found with that atom less or more. Too few measurements could be compared to pass or fail our migration barriers in conducting compounds. The mean error of r²SCAN was 1.56 eV for 3 loosely measured activation energies of guests in films of TiN (205% of their size, with all of ours too high). Such measurements disagree widely, and a film may have open gaps between its grains."]}, {"quantity": "activation energy of that mover's dilute flux in the easiest direction less the perfect crystal's, in eV (with the segregation energy counted)", "methods_and_checks": ["Each migration barrier counts from the lowest state in its own cell, so a boundary that binds the mover can have a higher one than the crystal and still carry more. A migration barrier leaves out the cost of forming the defect. Antisites weren't sought beside a guest, while one of the host's own defects stands for any small group that was found with that atom less or more. Too few measurements could be compared to pass or fail our migration barriers in conducting compounds. The mean error of r²SCAN was 1.56 eV for 3 loosely measured activation energies of guests in films of TiN (205% of their size, with all of ours too high). Such measurements disagree widely, and a film may have open gaps between its grains."]}]}